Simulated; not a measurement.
{"series": "Interstitial F at the 1/2⟨111⟩ edge dislocation in bcc elements", "what_changes": "the host", "about": "These values are gathered from the members' own records, and the series may have further members that aren't given here. A pair of members is compared in the methods that have both. The methods disagree on it if two put it in opposite orders, each by more than any stated margin, and it's otherwise too close to tell if one is within that margin. Signs are counted likewise. A percentage is null where the mean size is within the margin. Agreement between methods doesn't show that they're right.", "quantities": [{"quantity": "the binding energy at the best place found, in eV (positive for attraction)", "methods_and_checks": ["Plane-wave PAW DFT, on periodic arrays of dislocations 1 to 4 nm apart. PBEsol relaxed the structures, or RPBE those of Fe, Co and Ni, and the other methods are single points. This kind of calculation narrowly missed its check against measurements. r²SCAN gave 9 of 13 bindings within a factor of 1.5 (median error 18%), while H in Al, N in Fe, O in Ta and Ag in Al were 36 to 70% too weak. Differences between like cases had 13 of 16 signs right, but a median error of 53%, where 50% was allowed. That covers only the hosts Al, Fe, Ni, Cu, Ag, Ta and W."], "members": [{"member": "Nb", "PBEsol": 0.76, "r²SCAN": 0.58, "RPBE": 0.75}, {"member": "Mo", "PBEsol": 2.9, "r²SCAN": 2.95, "RPBE": 2.84}, {"member": "Ta", "PBEsol": 0.95, "r²SCAN": 0.76, "RPBE": 0.9}, {"member": "W", "PBEsol": 3.74, "r²SCAN": 3.92, "RPBE": 3.77}], "agreement": {"margin": 0.03, "all methods": {"on_each_member's_sign": {"agree": 4, "disagree": 0}, "on_each_pair's_order": {"agree": 6, "disagree": 0}}, "r²SCAN against PBEsol": {"on_each_member's_sign": {"agree": 4, "disagree": 0}, "on_each_pair's_order": {"agree": 6, "disagree": 0}, "mean_difference": -0.035, "mean_absolute_difference_as_percent_of_the_mean_size": 7.2, "mean_absolute_difference_in_changes_between_members_as_percent_of_their_mean_size": 12.3}, "RPBE against PBEsol": {"on_each_member's_sign": {"agree": 4, "disagree": 0}, "on_each_pair's_order": {"agree": 6, "disagree": 0}, "mean_difference": -0.0225, "mean_absolute_difference_as_percent_of_the_mean_size": 1.8, "mean_absolute_difference_in_changes_between_members_as_percent_of_their_mean_size": 2.8}}}]}